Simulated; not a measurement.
{"series": "Reactions of Co(iPr-amd)2 in the gas: abstraction at C–H", "what_changes": "the other molecule", "about": "These values are gathered from the members' own records, and the series may have further members that aren't given here. A pair of members is compared in the methods that have both. The methods disagree on it if two put it in opposite orders, each by more than any stated margin, and it's otherwise too close to tell if one is within that margin. Signs are counted likewise. A percentage is null where the mean size is within the margin. Agreement between methods doesn't show that they're right.", "quantities": [{"quantity": "the reaction's enthalpy at 298 K, in kJ/mol", "methods_and_checks": ["Single points in def2-TZVPD in PySCF, on ωB97X-D3(BJ) structures (or in a few cases ωB97X-V's) that the learned potential OrbMol-v2 proposed, with harmonic thermal terms. Each is one reaction of free molecules in the gas, which was listed by rule, and the pair may react faster in another way. Against measurements on small molecules, ωB97M-V missed three of our five marks. Its reaction enthalpies are off by 7 kJ/mol on average (8%) in 27 cases with no transition metal, which passed, and by 20 (24%) in 14 with one, which missed. Its 16 rates of abstraction are off threefold on average, which passed. Its 12 other rates are off twentyfold, and their changes between like cases by 106%, which missed. The worst are its only two of transition metals: Ti(NMe2)4 with NH3 is ten million times too slow, for no known reason, and Fe(CO)4 with H2, which changes spin, 20,000 times too fast. Its 20 activation energies are off by 7 kJ/mol (42%), which missed. In that order CCSD(T), which lacks that Ti case, is off by 6%, 16%, elevenfold, eightfold and 21%. Four more cases have no calculated rate. Nearly all the rates are of silanes and germanes, and none is of Mo, W, Ru, Rh or Ir, nor of an exchange between centres, a silylation, an addition to an oxo or a transfer of O."], "members": [{"member": "Co(iPr-amd)2 + CH3 → Co(CH3CH(CH3)NC(CH2)NCH(CH3)CH3)(iPr-amd) + CH4 (iPr-amd is N,N'-diisopropylacetamidinate, C8H17N2) (Co(iPr-amd)2 as a quartet) (Co(CH3CH(CH3)NC(CH2)NCH(CH3)CH3)(iPr-amd) as a quintet)", "ωB97M-V": -29.6, "PW6B95-D3(BJ)": -35.9, "PBE0-D3(BJ)": -32.4, "r²SCAN-D4": -33.9}, {"member": "Co(iPr-amd)2 + CH3 → Co(CH3CH(CH3)NC(CH3)NC(CH3)CH3)(iPr-amd) + CH4 (iPr-amd is N,N'-diisopropylacetamidinate, C8H17N2) (Co(iPr-amd)2 as a quartet) (Co(CH3CH(CH3)NC(CH3)NC(CH3)CH3)(iPr-amd) as a triplet)", "note": "Its own record has doubts.", "ωB97M-V": -95.0, "PW6B95-D3(BJ)": -109.1, "PBE0-D3(BJ)": -96.1, "r²SCAN-D4": -122.2}, {"member": "Co(iPr-amd)2 + H → Co(CH3CH(CH3)NC(CH2)NCH(CH3)CH3)(iPr-amd) + H2 (iPr-amd is N,N'-diisopropylacetamidinate, C8H17N2) (Co(iPr-amd)2 as a quartet) (Co(CH3CH(CH3)NC(CH2)NCH(CH3)CH3)(iPr-amd) as a quintet)", "ωB97M-V": -22.0, "PW6B95-D3(BJ)": -27.7, "PBE0-D3(BJ)": -21.3, "r²SCAN-D4": -42.7}, {"member": "Co(iPr-amd)2 + H → Co(CH3CH(CH3)NC(CH3)NC(CH3)CH3)(iPr-amd) + H2 (iPr-amd is N,N'-diisopropylacetamidinate, C8H17N2) (Co(iPr-amd)2 as a quartet) (Co(CH3CH(CH3)NC(CH3)NC(CH3)CH3)(iPr-amd) as a triplet)", "note": "Its own record has doubts.", "ωB97M-V": -87.4, "PW6B95-D3(BJ)": -100.8, "PBE0-D3(BJ)": -85.0, "r²SCAN-D4": -131.0}, {"member": "Co(iPr-amd)2 + OH → Co(CH3CH(CH3)NC(CH2)NCH(CH3)CH3)(iPr-amd) + H2O (iPr-amd is N,N'-diisopropylacetamidinate, C8H17N2) (Co(iPr-amd)2 as a quartet) (Co(CH3CH(CH3)NC(CH2)NCH(CH3)CH3)(iPr-amd) as a quintet)", "note": "Its own record has doubts.", "ωB97M-V": -80.5, "PW6B95-D3(BJ)": -83.1, "PBE0-D3(BJ)": -84.2, "r²SCAN-D4": -92.3}, {"member": "Co(iPr-amd)2 + OH → Co(CH3CH(CH3)NC(CH3)NC(CH3)CH3)(iPr-amd) + H2O (iPr-amd is N,N'-diisopropylacetamidinate, C8H17N2) (Co(iPr-amd)2 as a quartet) (Co(CH3CH(CH3)NC(CH3)NC(CH3)CH3)(iPr-amd) as a triplet)", "note": "Its own record has doubts.", "ωB97M-V": -145.9, "PW6B95-D3(BJ)": -156.2, "PBE0-D3(BJ)": -147.8, "r²SCAN-D4": -180.6}], "agreement": {"margin": 4.0, "all methods": {"on_each_member's_sign": {"agree": 6, "disagree": 0}, "on_each_pair's_order": {"agree": 12, "disagree": 2, "too_close_to_tell": 1}}, "PW6B95-D3(BJ) against ωB97M-V": {"on_each_member's_sign": {"agree": 6, "disagree": 0}, "on_each_pair's_order": {"agree": 15, "disagree": 0}, "mean_difference": -8.73, "mean_absolute_difference_as_percent_of_the_mean_size": 11.4, "mean_absolute_difference_in_changes_between_members_as_percent_of_their_mean_size": 10.3}, "PBE0-D3(BJ) against ωB97M-V": {"on_each_member's_sign": {"agree": 6, "disagree": 0}, "on_each_pair's_order": {"agree": 14, "disagree": 0, "too_close_to_tell": 1}, "mean_difference": -1.07, "mean_absolute_difference_as_percent_of_the_mean_size": 2.7, "mean_absolute_difference_in_changes_between_members_as_percent_of_their_mean_size": 5.1}, "r²SCAN-D4 against ωB97M-V": {"on_each_member's_sign": {"agree": 6, "disagree": 0}, "on_each_pair's_order": {"agree": 13, "disagree": 2}, "mean_difference": -23.7, "mean_absolute_difference_as_percent_of_the_mean_size": 30.9, "mean_absolute_difference_in_changes_between_members_as_percent_of_their_mean_size": 33.0}}}, {"quantity": "the enthalpy of the fastest path's highest saddle over the free reactants at 298 K, in kJ/mol", "methods_and_checks": ["Single points in def2-TZVPD in PySCF, on ωB97X-D3(BJ) structures (or in a few cases ωB97X-V's) that the learned potential OrbMol-v2 proposed, with harmonic thermal terms. Each is one reaction of free molecules in the gas, which was listed by rule, and the pair may react faster in another way. Against measurements on small molecules, ωB97M-V missed three of our five marks. Its reaction enthalpies are off by 7 kJ/mol on average (8%) in 27 cases with no transition metal, which passed, and by 20 (24%) in 14 with one, which missed. Its 16 rates of abstraction are off threefold on average, which passed. Its 12 other rates are off twentyfold, and their changes between like cases by 106%, which missed. The worst are its only two of transition metals: Ti(NMe2)4 with NH3 is ten million times too slow, for no known reason, and Fe(CO)4 with H2, which changes spin, 20,000 times too fast. Its 20 activation energies are off by 7 kJ/mol (42%), which missed. In that order CCSD(T), which lacks that Ti case, is off by 6%, 16%, elevenfold, eightfold and 21%. Four more cases have no calculated rate. Nearly all the rates are of silanes and germanes, and none is of Mo, W, Ru, Rh or Ir, nor of an exchange between centres, a silylation, an addition to an oxo or a transfer of O."], "members": [{"member": "Co(iPr-amd)2 + CH3 → Co(CH3CH(CH3)NC(CH2)NCH(CH3)CH3)(iPr-amd) + CH4 (iPr-amd is N,N'-diisopropylacetamidinate, C8H17N2) (Co(iPr-amd)2 as a quartet) (Co(CH3CH(CH3)NC(CH2)NCH(CH3)CH3)(iPr-amd) as a quintet)", "ωB97M-V": 41.5, "PW6B95-D3(BJ)": 31.9, "PBE0-D3(BJ)": 26.9, "r²SCAN-D4": 26.1}, {"member": "Co(iPr-amd)2 + H → Co(CH3CH(CH3)NC(CH2)NCH(CH3)CH3)(iPr-amd) + H2 (iPr-amd is N,N'-diisopropylacetamidinate, C8H17N2) (Co(iPr-amd)2 as a quartet) (Co(CH3CH(CH3)NC(CH2)NCH(CH3)CH3)(iPr-amd) as a quintet)", "ωB97M-V": 33.1, "PW6B95-D3(BJ)": 22.6, "PBE0-D3(BJ)": 19.6, "r²SCAN-D4": 1.8}, {"member": "Co(iPr-amd)2 + OH → Co(CH3CH(CH3)NC(CH2)NCH(CH3)CH3)(iPr-amd) + H2O (iPr-amd is N,N'-diisopropylacetamidinate, C8H17N2) (Co(iPr-amd)2 as a quartet) (Co(CH3CH(CH3)NC(CH2)NCH(CH3)CH3)(iPr-amd) as a quintet)", "note": "Its own record has doubts.", "ωB97M-V": -25.9, "PW6B95-D3(BJ)": -25.0, "PBE0-D3(BJ)": -35.0, "r²SCAN-D4": -45.9}], "agreement": {"margin": 4.0, "all methods": {"on_each_member's_sign": {"agree": 2, "disagree": 0, "too_close_to_tell": 1}, "on_each_pair's_order": {"agree": 3, "disagree": 0}}, "PW6B95-D3(BJ) against ωB97M-V": {"on_each_member's_sign": {"agree": 3, "disagree": 0}, "on_each_pair's_order": {"agree": 3, "disagree": 0}, "mean_difference": -6.4, "mean_absolute_difference_as_percent_of_the_mean_size": 20.9, "mean_absolute_difference_in_changes_between_members_as_percent_of_their_mean_size": 16.9}, "PBE0-D3(BJ) against ωB97M-V": {"on_each_member's_sign": {"agree": 3, "disagree": 0}, "on_each_pair's_order": {"agree": 3, "disagree": 0}, "mean_difference": -12.4, "mean_absolute_difference_as_percent_of_the_mean_size": 37.0, "mean_absolute_difference_in_changes_between_members_as_percent_of_their_mean_size": 8.2}, "r²SCAN-D4 against ωB97M-V": {"on_each_member's_sign": {"agree": 2, "disagree": 0, "too_close_to_tell": 1}, "on_each_pair's_order": {"agree": 3, "disagree": 0}, "mean_difference": -22.2, "mean_absolute_difference_as_percent_of_the_mean_size": 66.4, "mean_absolute_difference_in_changes_between_members_as_percent_of_their_mean_size": 23.6}}}]}